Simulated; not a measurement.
{"formula": "PbCe2Cl2", "space_group": "P-3m1", "property": "band gap", "method": {"name": "HSE06, without phonons or spin–orbit coupling", "program": "dft", "known_error": "We have no test on such magnets, and in our tests on 44 magnetic insulators of 3d metals HSE06 missed the measured gap by 0.7 eV on average."}, "notes": ["Whether the gap is direct is judged in the zone of the magnetic cell, which is 4 times as large as the crystal's primitive cell and folds its bands.", "Spin–orbit coupling, which is left out, splits a partly filled f shell, and may change this gap markedly.", "The remaining notes are on the crystal's structure and ground state.", "r²SCAN leaves the 4f electron of trivalent Ce at the Fermi level, which can make an insulator a metal. A partly filled 4f shell has several states in r²SCAN, and a calculation can end in one that is up to 0.1 eV per atom above the lowest.", "r²SCAN+rVV10 can choose the wrong magnetic order, or give one to a crystal that really has none."], "caution": "The crystal's structure or ground state is in some doubt; see the notes after the results.", "values": {"band_gap_eV": 0.71, "gap_type": "indirect, but nearly direct", "least_direct_gap_eV": 0.72, "band_gap_with_spin_orbit_eV": null}, "structure": {"cell": {"a": 4.639, "c": 8.044}, "sites": [["Ce", "2d", "1/3", "2/3", 0.2248], ["Pb", "1a", 0, 0, 0], ["Cl", "2d", "1/3", "2/3", 0.6199]], "relaxed_in": "r²SCAN+rVV10", "starting_structure": "a guess, made by putting other elements into a structure that a learned potential had relaxed, and scaling its cell"}, "ground_state": {"method": "r²SCAN+rVV10", "program": "dft", "energy_above_hull_meV_per_atom": 22, "band_gap_eV": 0.67, "band_gap_with_spin_orbit_eV": 0.48, "magnetic_order": "antiferromagnetic"}, "notes_on_the_results": {"notes": ["HSE06 with spin–orbit coupling isn't set up here for magnets. The change that the coupling makes in r²SCAN+rVV10 would leave a gap of 0.52 eV, but what it does to this partly filled shell there needn't hold in HSE06.", "The remaining notes are on the crystal's structure and ground state.", "The crystal's relaxation moved far from the starting structure.", "The crystal's strongest bonds, judged by their lengths, formed layers before its relaxation, and now form a three-dimensional network."]}, "run_times": {"this_property": ["HSE06 single point with band energies, 2 runs (20 atoms, 16 k-points, bands at 6 k-points, spin-polarised): 11 to 22 min each on 32 vCPUs (Intel Xeon).", "PBEsol+U single point, 2 runs (20 atoms, 4 k-points, spin-polarised): 33 to 89 s each on 4 vCPUs (Intel Xeon).", "PBEsol+U single point, with its SCF unconverged (20 atoms, 4 k-points, spin-polarised): 25 min on 4 vCPUs (Intel Xeon).", "PBEsol+U search for the lowest filling of the orbitals (20 atoms, 4 k-points, spin-polarised, light settings): 2.4 min on 4 vCPUs (Intel Xeon).", "Together these used 20 vCPU-hours."]}}